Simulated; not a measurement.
{"series": "Ordered monolayers: R = undecyl; bare TiN(100); 3.74 molecules per nm²", "what_changes": "the head", "about": "These values are gathered from the members' own records, and the series may have further members that aren't given here. A pair of members is compared in the methods that have both. The methods disagree on it if two put it in opposite orders, each by more than any stated margin, and it's otherwise too close to tell if one is within that margin. Signs are counted likewise. A percentage is null where the mean size is within the margin. Agreement between methods doesn't show that they're right.", "quantities": [{"quantity": "the energy of the equation, per molecule, in eV", "methods_and_checks": ["Plane-wave PAW DFT in VASP 6.6.1, at 0 K with no vibrations. rev-vdW-DF2 relaxed the structures, and r²SCAN+rVV10, optB88-vdW and BEEF-vdW are single points on those. These calculations missed our marks against measured monolayers, as their changes of work function are off by 69 to 87%, mostly too negative, and their energies are unchecked. A second, harder search of 55 random layers found a packing over 0.1 eV lower for 3 of them, by up to 0.3 eV (16%). It moved their changes of work function, which depend strongly on the packing, by about 0.14 eV (12%) on average, and by up to 1.6 eV."], "members": [{"member": "R–PO(OH)₂ → RPO₃H* + ½ H₂", "rev-vdW-DF2": -3.88, "r²SCAN+rVV10": -4.23, "optB88-vdW": -4.45, "BEEF-vdW": -3.27}, {"member": "R–SH → RS* + ½ H₂", "rev-vdW-DF2": -1.97, "r²SCAN+rVV10": -2.19, "optB88-vdW": -2.43, "BEEF-vdW": -1.31}], "agreement": {"margin": 0.1, "all methods": {"on_each_member's_sign": {"agree": 2, "disagree": 0}, "on_each_pair's_order": {"agree": 1, "disagree": 0}}, "r²SCAN+rVV10 against rev-vdW-DF2": {"on_each_member's_sign": {"agree": 2, "disagree": 0}, "on_each_pair's_order": {"agree": 1, "disagree": 0}, "mean_difference": -0.285, "mean_absolute_difference_as_percent_of_the_mean_size": 9.7, "mean_absolute_difference_in_changes_between_members_as_percent_of_their_mean_size": 6.8}, "optB88-vdW against rev-vdW-DF2": {"on_each_member's_sign": {"agree": 2, "disagree": 0}, "on_each_pair's_order": {"agree": 1, "disagree": 0}, "mean_difference": -0.515, "mean_absolute_difference_as_percent_of_the_mean_size": 17.6, "mean_absolute_difference_in_changes_between_members_as_percent_of_their_mean_size": 5.8}, "BEEF-vdW against rev-vdW-DF2": {"on_each_member's_sign": {"agree": 2, "disagree": 0}, "on_each_pair's_order": {"agree": 1, "disagree": 0}, "mean_difference": 0.635, "mean_absolute_difference_as_percent_of_the_mean_size": 21.7, "mean_absolute_difference_in_changes_between_members_as_percent_of_their_mean_size": 2.6}}}, {"quantity": "the change of work function, in eV", "methods_and_checks": ["Plane-wave PAW DFT in VASP 6.6.1, at 0 K with no vibrations. rev-vdW-DF2 relaxed the structures, and r²SCAN+rVV10, optB88-vdW and BEEF-vdW are single points on those. These calculations missed our marks against measured monolayers, as their changes of work function are off by 69 to 87%, mostly too negative, and their energies are unchecked. A second, harder search of 55 random layers found a packing over 0.1 eV lower for 3 of them, by up to 0.3 eV (16%). It moved their changes of work function, which depend strongly on the packing, by about 0.14 eV (12%) on average, and by up to 1.6 eV."], "members": [{"member": "R–PO(OH)₂ → RPO₃H* + ½ H₂", "rev-vdW-DF2": 0.51, "r²SCAN+rVV10": 0.64, "optB88-vdW": 0.56, "BEEF-vdW": 0.64}, {"member": "R–SH → RS* + ½ H₂", "rev-vdW-DF2": 0.9, "r²SCAN+rVV10": 1.09, "optB88-vdW": 0.95, "BEEF-vdW": 1.02}], "agreement": {"margin": 0.3, "all methods": {"on_each_member's_sign": {"agree": 2, "disagree": 0}, "on_each_pair's_order": {"agree": 1, "disagree": 0}}, "r²SCAN+rVV10 against rev-vdW-DF2": {"on_each_member's_sign": {"agree": 2, "disagree": 0}, "on_each_pair's_order": {"agree": 1, "disagree": 0}, "mean_difference": 0.16, "mean_absolute_difference_as_percent_of_the_mean_size": 22.7, "mean_absolute_difference_in_changes_between_members_as_percent_of_their_mean_size": 15.4}, "optB88-vdW against rev-vdW-DF2": {"on_each_member's_sign": {"agree": 2, "disagree": 0}, "on_each_pair's_order": {"agree": 1, "disagree": 0}, "mean_difference": 0.05, "mean_absolute_difference_as_percent_of_the_mean_size": 7.1, "mean_absolute_difference_in_changes_between_members_as_percent_of_their_mean_size": 0.0}, "BEEF-vdW against rev-vdW-DF2": {"on_each_member's_sign": {"agree": 2, "disagree": 0}, "on_each_pair's_order": {"agree": 1, "disagree": 0}, "mean_difference": 0.125, "mean_absolute_difference_as_percent_of_the_mean_size": 17.7, "mean_absolute_difference_in_changes_between_members_as_percent_of_their_mean_size": 2.6}}}]}